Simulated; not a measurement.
{"series": "On the (110) face of a rutile dioxide, Htfac hands one tfac to a metal atom, while the rest of it bonds to an O atom", "what_changes": "the compound", "about": "These values are gathered from the members' own records, and the series may have further members that aren't given here. A pair of members is compared in the methods that have both. The methods disagree on it if two put it in opposite orders, each by more than any stated margin, and it's otherwise too close to tell if one is within that margin. Signs are counted likewise. A percentage is null where the mean size is within the margin. Agreement between methods doesn't show that they're right.", "quantities": [{"quantity": "the adsorption energy, in eV", "methods_and_checks": ["A model of a step in thermal atomic layer etching. Materials and reagents are varied systematically, so this pair needn't be a known or workable etch. A star marks what is bound to the surface. Each gas is the one written molecule, though some would condense or form dimers, as those of Al and Ga do strongly. Plane-wave PAW DFT on slabs in the DFT code, with no zero-point terms. A learned potential proposed the structures, r²SCAN+rVV10 converged them, and any other method is a single point on those. This sort of step hasn't been checked against measurements on surfaces. RPBE has no dispersion term, so can put a state that dispersion binds, as it does a large adsorbed molecule, far too high. The methods' agreement is therefore also counted without it. A search with twice the effort and another seed led DFT to a highest saddle or a product over 0.1 eV lower in 8 of 28 repeated cases (by up to 1.19 eV), and to another sort of outcome in 3. On bare oxides alone, it found a lower one in 4 of 7."], "members": [{"member": "SnO₂", "note": "O* + Htfac → O–H* + tfac*. tfac is trifluoroacetylacetonate. Its own record lists a doubt.", "r²SCAN+rVV10": -1.95, "HSE06-D3(BJ)": -1.75, "rev-vdW-DF2": -1.46, "RPBE": 0.11, "ωB97M-V": -2.07}, {"member": "TiO₂", "note": "O* + Htfac → O–H* + tfac*. tfac is trifluoroacetylacetonate. Its own record lists a doubt.", "r²SCAN+rVV10": -1.5, "HSE06-D3(BJ)": -1.44, "rev-vdW-DF2": -1.17, "RPBE": 0.36, "ωB97M-V": -1.59}], "agreement": {"margin": 0.03, "all methods but RPBE": {"on_each_member's_sign": {"agree": 2, "disagree": 0}, "on_each_pair's_order": {"agree": 1, "disagree": 0}}, "all methods": {"on_each_member's_sign": {"agree": 0, "disagree": 2}, "on_each_pair's_order": {"agree": 1, "disagree": 0}}, "HSE06-D3(BJ) against r²SCAN+rVV10": {"on_each_member's_sign": {"agree": 2, "disagree": 0}, "on_each_pair's_order": {"agree": 1, "disagree": 0}, "mean_difference": 0.13, "mean_absolute_difference_as_percent_of_the_mean_size": 7.5, "mean_absolute_difference_in_changes_between_members_as_percent_of_their_mean_size": 31.1}, "rev-vdW-DF2 against r²SCAN+rVV10": {"on_each_member's_sign": {"agree": 2, "disagree": 0}, "on_each_pair's_order": {"agree": 1, "disagree": 0}, "mean_difference": 0.41, "mean_absolute_difference_as_percent_of_the_mean_size": 23.8, "mean_absolute_difference_in_changes_between_members_as_percent_of_their_mean_size": 35.6}, "ωB97M-V against r²SCAN+rVV10": {"on_each_member's_sign": {"agree": 2, "disagree": 0}, "on_each_pair's_order": {"agree": 1, "disagree": 0}, "mean_difference": -0.105, "mean_absolute_difference_as_percent_of_the_mean_size": 6.1, "mean_absolute_difference_in_changes_between_members_as_percent_of_their_mean_size": 6.7}, "RPBE against r²SCAN+rVV10": {"on_each_member's_sign": {"agree": 0, "disagree": 2}, "on_each_pair's_order": {"agree": 1, "disagree": 0}, "mean_difference": 1.96, "mean_absolute_difference_as_percent_of_the_mean_size": 113.6, "mean_absolute_difference_in_changes_between_members_as_percent_of_their_mean_size": 44.4}}}, {"quantity": "the reaction energy, in eV", "methods_and_checks": ["A model of a step in thermal atomic layer etching. Materials and reagents are varied systematically, so this pair needn't be a known or workable etch. A star marks what is bound to the surface. Each gas is the one written molecule, though some would condense or form dimers, as those of Al and Ga do strongly. Plane-wave PAW DFT on slabs in the DFT code, with no zero-point terms. A learned potential proposed the structures, r²SCAN+rVV10 converged them, and any other method is a single point on those. This sort of step hasn't been checked against measurements on surfaces. RPBE has no dispersion term, so can put a state that dispersion binds, as it does a large adsorbed molecule, far too high. The methods' agreement is therefore also counted without it. A search with twice the effort and another seed led DFT to a highest saddle or a product over 0.1 eV lower in 8 of 28 repeated cases (by up to 1.19 eV), and to another sort of outcome in 3. On bare oxides alone, it found a lower one in 4 of 7."], "members": [{"member": "SnO₂", "note": "O* + Htfac → O–H* + tfac*. tfac is trifluoroacetylacetonate. Its own record lists a doubt.", "r²SCAN+rVV10": -3.18, "HSE06-D3(BJ)": -3.07, "rev-vdW-DF2": -2.49, "RPBE": -0.95, "ωB97M-V": -3.41}, {"member": "TiO₂", "note": "O* + Htfac → O–H* + tfac*. tfac is trifluoroacetylacetonate. Its own record lists a doubt.", "r²SCAN+rVV10": -2.2, "HSE06-D3(BJ)": -2.2, "rev-vdW-DF2": -1.76, "RPBE": -0.11, "ωB97M-V": -2.33}], "agreement": {"margin": 0.03, "all methods but RPBE": {"on_each_member's_sign": {"agree": 2, "disagree": 0}, "on_each_pair's_order": {"agree": 1, "disagree": 0}}, "all methods": {"on_each_member's_sign": {"agree": 2, "disagree": 0}, "on_each_pair's_order": {"agree": 1, "disagree": 0}}, "HSE06-D3(BJ) against r²SCAN+rVV10": {"on_each_member's_sign": {"agree": 2, "disagree": 0}, "on_each_pair's_order": {"agree": 1, "disagree": 0}, "mean_difference": 0.055, "mean_absolute_difference_as_percent_of_the_mean_size": 2.0, "mean_absolute_difference_in_changes_between_members_as_percent_of_their_mean_size": 11.2}, "rev-vdW-DF2 against r²SCAN+rVV10": {"on_each_member's_sign": {"agree": 2, "disagree": 0}, "on_each_pair's_order": {"agree": 1, "disagree": 0}, "mean_difference": 0.565, "mean_absolute_difference_as_percent_of_the_mean_size": 21.0, "mean_absolute_difference_in_changes_between_members_as_percent_of_their_mean_size": 25.5}, "ωB97M-V against r²SCAN+rVV10": {"on_each_member's_sign": {"agree": 2, "disagree": 0}, "on_each_pair's_order": {"agree": 1, "disagree": 0}, "mean_difference": -0.18, "mean_absolute_difference_as_percent_of_the_mean_size": 6.7, "mean_absolute_difference_in_changes_between_members_as_percent_of_their_mean_size": 10.2}, "RPBE against r²SCAN+rVV10": {"on_each_member's_sign": {"agree": 2, "disagree": 0}, "on_each_pair's_order": {"agree": 1, "disagree": 0}, "mean_difference": 2.16, "mean_absolute_difference_as_percent_of_the_mean_size": 80.3, "mean_absolute_difference_in_changes_between_members_as_percent_of_their_mean_size": 14.3}}}]}